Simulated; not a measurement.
{"series": "Thermal ALD from Ru(chd)(CO)3 and Al(CH3)2Cl and then H2", "what_changes": "the film or its face", "about": "These values are gathered from the members' own records, and the series may have further members that aren't given here. A pair of members is compared in the methods that have both. The methods disagree on it if two put it in opposite orders, each by more than any stated margin, and it's otherwise too close to tell if one is within that margin. Signs are counted likewise. A percentage is null where the mean size is within the margin. Agreement between methods doesn't show that they're right.", "quantities": [{"quantity": "the lowest temperature at which the precursor by itself goes on depositing its metal, or a carbide, nitride, oxide or phosphide of it, in K", "methods_and_checks": ["Our own mean-field simulations of thermal ALD on one face of the film, every 25 °C from 50 to 650 °C, with rate constants from plane-wave DFT: rev-vdW-DF2's structures and vibrations, and each functional's single points. Doses are 10 Pa of the precursor for 2 s and 100 Pa of each co-reactant for 10 s. optB88-vdW is close kin to rev-vdW-DF2, and RPBE has no dispersion, which can give a molecule a false barrier to landing. The model has only the film's own surface and buries free carbon only where a quantity says so, so it can miss the decomposition that ends a real window. It assumes that by-products never return, so that an uphill cycle can run, that a dose of Si or B limits itself, and that just one layer of a compound film can react in a cycle, and mixes freely. It also assumes that H and a co-reactant's own species don't crowd the precursor's, though in DFT's layers they do. Many windows rest on that, so a note gives rev-vdW-DF2's value with shared crowding where it differs. Each cycle has its own list of steps, whose choice can change a carbon-bearing precursor's growth hundreds of times, and decide whether there is any. A full layer can jam, since a step's products need their whole size in it, which can give a false lack of growth. Growth can be very sensitive to those sizes: making one residue 7% smaller cut one cycle's a hundredfold, and giving fragments that differ only in H their own sizes, in place of one, moved some onsets by over 200 K, in several functionals alike. Growth counts as the film's where it's near its composition, the precursor doesn't go on depositing with its residues, and no one foreign solid stays favoured, with over one atom a nm² of its foreign elements on the face, through all the doses (in unlimited growth, the precursor's) of the last cycle, or of most of the last ones where they swing. One usually is after some dose, so a real film may be impure. Growth doesn't count as self-limited where a longer dose of the precursor, or of a co-reactant with Al or Zn, was found to raise the deposit steeply, to several layers. All four functionals put every checked deposition from a halide, a carbonyl or RuO4 too far uphill, by about half of its enthalpy's mean size, so a lack of growth, or etching, may be false even where they agree. This model missed our pass mark against published processes (70% of each outcome right, and temperatures within 50 K, better than guessing their median and 75% in order). So did an earlier version, whose cases guided its changes. It ran at its own doses, on flat faces, and is fitted to no case, but wasn't built blind to any. Growth counted, self-limited or not, at any temperature that the paper tried, unless one foreign solid stayed favoured. The figures are rev-vdW-DF2's. Its new cases are too few for a pass. Of 6 processes that grew the metal, it grew it in 3, but all of those are just old cases with one more dose. In 6 that grew an oxide or a nitride, it grew no metal, but nothing else either. For 7 precursors, its temperatures of decomposition were a mean 219 K from the published ones (42% of the absolute temperature; +162 K with its sign), or 120 K (23%; +40 K) if their carbon can become graphite, against 85 K for guessing their median. Many of the published ones are only upper bounds, and one is disputed. On the old cases, which are no test of the changes, it grew the metal in 19 of the 24 that did (RPBE in 4, and rev-vdW-DF2 in 2 if every adsorbate crowds every other), and wrongly in 3 of the 11 that didn't. It was off by 78 K (16%; +58 K) in 18 lowest reported temperatures of growth, against 47 K for guessing, and by 267 K (50%; +255 K) in 8 of decomposition, or 126 K (24%; +37 K) with graphite, against 86 K. Temperatures outside 50 to 650 °C count as those ends, and without graphite 9 of the 15 precursors didn't decompose below 650 °C. Most of the processes that grew the metal burn the ligands of Ru, Rh or Ir, and none confirms the model's growth from a chloride, or of a silicide or an aluminide. The model also missed our pass mark on published processes for Co, Cu, Ni, Pt, W and four nitrides, with no silicide or aluminide among them. They were listed beforehand, but the model was then changed after runs on closely related cycles, and a few weren't calculated. In rev-vdW-DF2 it grew the metal in 13 of 15 that did (7 if every adsorbate crowds every other, and 4 in RPBE), though two of those were only a Cu precursor's own decomposition. The count stayed at 13 until more of nitrogen's steps were added, which made it 14, but that came after these results had been seen, so the gain is no test. It grew the metal in just 2 of 12 more that had been set aside as poorer tests. It grew a conducting nitride in 2 of 10 that did, and only from 450 °C. Of 28 that gave an oxide, another nitride or nothing, it wrongly grew the conductor in 11 (4 with that crowding), and nothing in 14. With O₂ or O₃ as the only co-reactant, all 12 processes of Co, Cu, Ni and W really gave oxides, but it gave the metal in 7. It was off by a mean 122 K (23% of the absolute temperature; +89 K with its sign) in 11 lowest reported temperatures of growth, most of all on the nitrides, against 79 K for guessing their median. In 11 temperatures of decomposition, many only bounds and none on Cu or Ni, it was off by 264 K (51%; +264 K), or 135 K (26%; +84 K) with graphite, against 66 K. Those figures count as 650 °C the 2 that didn't grow below that, and the 7 that didn't decompose (1 with graphite)."], "members": [{"member": "RuAl(100)", "note": "No temperature can be given in RPBE. Any metal from the precursor by itself grows at this compound face's rates, though it would soon cover the face, so such growth may be false. The precursor's carbon has no sink in the model's main runs, so any that stays shuts the face, and limits the growth by assumption. A lack of deposition by the precursor alone, or a window's upper end, is therefore no sign that it's stable. In the other limit, if its carbon can also become graphite with no barrier, which may be too easy, the precursor alone first goes on depositing at 425 °C in rev-vdW-DF2. Only bare C atoms and chains become graphite, so any other fragments can jam the face, and delay that by over 100 K.", "rev-vdW-DF2": 698.0, "r²SCAN+rVV10": 773.0, "optB88-vdW": 698.0}, {"member": "RuAl(110)", "note": "Any metal from the precursor by itself grows at this compound face's rates, though it would soon cover the face, so such growth may be false. The precursor's carbon has no sink in the model's main runs, so any that stays shuts the face, and limits the growth by assumption. A lack of deposition by the precursor alone, or a window's upper end, is therefore no sign that it's stable. In the other limit, if its carbon can also become graphite with no barrier, which may be too easy, the precursor alone first goes on depositing at 175 °C in rev-vdW-DF2. Only bare C atoms and chains become graphite, so any other fragments can jam the face, and delay that by over 100 K.", "rev-vdW-DF2": 473.0, "r²SCAN+rVV10": 498.0, "optB88-vdW": 423.0, "RPBE": 448.0}], "agreement": {"margin": 25.0, "all methods but RPBE": {"on_each_member's_sign": {"agree": 2, "disagree": 0}, "on_each_pair's_order": {"agree": 1, "disagree": 0}}, "all methods": {"on_each_member's_sign": {"agree": 2, "disagree": 0}, "on_each_pair's_order": {"agree": 1, "disagree": 0}}, "r²SCAN+rVV10 against rev-vdW-DF2": {"on_each_member's_sign": {"agree": 2, "disagree": 0}, "on_each_pair's_order": {"agree": 1, "disagree": 0}, "mean_difference": 50.0, "mean_absolute_difference_as_percent_of_the_mean_size": 8.5, "mean_absolute_difference_in_changes_between_members_as_percent_of_their_mean_size": 22.2}, "optB88-vdW against rev-vdW-DF2": {"on_each_member's_sign": {"agree": 2, "disagree": 0}, "on_each_pair's_order": {"agree": 1, "disagree": 0}, "mean_difference": -25.0, "mean_absolute_difference_as_percent_of_the_mean_size": 4.3, "mean_absolute_difference_in_changes_between_members_as_percent_of_their_mean_size": 22.2}}}, {"quantity": "the lowest temperature at which the precursor by itself goes on depositing if its carbon can also become graphite with no barrier, in K", "methods_and_checks": ["Our own mean-field simulations of thermal ALD on one face of the film, every 25 °C from 50 to 650 °C, with rate constants from plane-wave DFT: rev-vdW-DF2's structures and vibrations, and each functional's single points. Doses are 10 Pa of the precursor for 2 s and 100 Pa of each co-reactant for 10 s. optB88-vdW is close kin to rev-vdW-DF2, and RPBE has no dispersion, which can give a molecule a false barrier to landing. The model has only the film's own surface and buries free carbon only where a quantity says so, so it can miss the decomposition that ends a real window. It assumes that by-products never return, so that an uphill cycle can run, that a dose of Si or B limits itself, and that just one layer of a compound film can react in a cycle, and mixes freely. It also assumes that H and a co-reactant's own species don't crowd the precursor's, though in DFT's layers they do. Many windows rest on that, so a note gives rev-vdW-DF2's value with shared crowding where it differs. Each cycle has its own list of steps, whose choice can change a carbon-bearing precursor's growth hundreds of times, and decide whether there is any. A full layer can jam, since a step's products need their whole size in it, which can give a false lack of growth. Growth can be very sensitive to those sizes: making one residue 7% smaller cut one cycle's a hundredfold, and giving fragments that differ only in H their own sizes, in place of one, moved some onsets by over 200 K, in several functionals alike. Growth counts as the film's where it's near its composition, the precursor doesn't go on depositing with its residues, and no one foreign solid stays favoured, with over one atom a nm² of its foreign elements on the face, through all the doses (in unlimited growth, the precursor's) of the last cycle, or of most of the last ones where they swing. One usually is after some dose, so a real film may be impure. Growth doesn't count as self-limited where a longer dose of the precursor, or of a co-reactant with Al or Zn, was found to raise the deposit steeply, to several layers. All four functionals put every checked deposition from a halide, a carbonyl or RuO4 too far uphill, by about half of its enthalpy's mean size, so a lack of growth, or etching, may be false even where they agree. This model missed our pass mark against published processes (70% of each outcome right, and temperatures within 50 K, better than guessing their median and 75% in order). So did an earlier version, whose cases guided its changes. It ran at its own doses, on flat faces, and is fitted to no case, but wasn't built blind to any. Growth counted, self-limited or not, at any temperature that the paper tried, unless one foreign solid stayed favoured. The figures are rev-vdW-DF2's. Its new cases are too few for a pass. Of 6 processes that grew the metal, it grew it in 3, but all of those are just old cases with one more dose. In 6 that grew an oxide or a nitride, it grew no metal, but nothing else either. For 7 precursors, its temperatures of decomposition were a mean 219 K from the published ones (42% of the absolute temperature; +162 K with its sign), or 120 K (23%; +40 K) if their carbon can become graphite, against 85 K for guessing their median. Many of the published ones are only upper bounds, and one is disputed. On the old cases, which are no test of the changes, it grew the metal in 19 of the 24 that did (RPBE in 4, and rev-vdW-DF2 in 2 if every adsorbate crowds every other), and wrongly in 3 of the 11 that didn't. It was off by 78 K (16%; +58 K) in 18 lowest reported temperatures of growth, against 47 K for guessing, and by 267 K (50%; +255 K) in 8 of decomposition, or 126 K (24%; +37 K) with graphite, against 86 K. Temperatures outside 50 to 650 °C count as those ends, and without graphite 9 of the 15 precursors didn't decompose below 650 °C. Most of the processes that grew the metal burn the ligands of Ru, Rh or Ir, and none confirms the model's growth from a chloride, or of a silicide or an aluminide. The model also missed our pass mark on published processes for Co, Cu, Ni, Pt, W and four nitrides, with no silicide or aluminide among them. They were listed beforehand, but the model was then changed after runs on closely related cycles, and a few weren't calculated. In rev-vdW-DF2 it grew the metal in 13 of 15 that did (7 if every adsorbate crowds every other, and 4 in RPBE), though two of those were only a Cu precursor's own decomposition. The count stayed at 13 until more of nitrogen's steps were added, which made it 14, but that came after these results had been seen, so the gain is no test. It grew the metal in just 2 of 12 more that had been set aside as poorer tests. It grew a conducting nitride in 2 of 10 that did, and only from 450 °C. Of 28 that gave an oxide, another nitride or nothing, it wrongly grew the conductor in 11 (4 with that crowding), and nothing in 14. With O₂ or O₃ as the only co-reactant, all 12 processes of Co, Cu, Ni and W really gave oxides, but it gave the metal in 7. It was off by a mean 122 K (23% of the absolute temperature; +89 K with its sign) in 11 lowest reported temperatures of growth, most of all on the nitrides, against 79 K for guessing their median. In 11 temperatures of decomposition, many only bounds and none on Cu or Ni, it was off by 264 K (51%; +264 K), or 135 K (26%; +84 K) with graphite, against 66 K. Those figures count as 650 °C the 2 that didn't grow below that, and the 7 that didn't decompose (1 with graphite)."], "members": [{"member": "RuAl(100)", "note": "No temperature can be given in RPBE. Any metal from the precursor by itself grows at this compound face's rates, though it would soon cover the face, so such growth may be false. The precursor's carbon has no sink in the model's main runs, so any that stays shuts the face, and limits the growth by assumption. A lack of deposition by the precursor alone, or a window's upper end, is therefore no sign that it's stable. In the other limit, if its carbon can also become graphite with no barrier, which may be too easy, the precursor alone first goes on depositing at 425 °C in rev-vdW-DF2. Only bare C atoms and chains become graphite, so any other fragments can jam the face, and delay that by over 100 K.", "rev-vdW-DF2": 698.0, "r²SCAN+rVV10": 773.0, "optB88-vdW": 698.0}, {"member": "RuAl(110)", "note": "Any metal from the precursor by itself grows at this compound face's rates, though it would soon cover the face, so such growth may be false. The precursor's carbon has no sink in the model's main runs, so any that stays shuts the face, and limits the growth by assumption. A lack of deposition by the precursor alone, or a window's upper end, is therefore no sign that it's stable. In the other limit, if its carbon can also become graphite with no barrier, which may be too easy, the precursor alone first goes on depositing at 175 °C in rev-vdW-DF2. Only bare C atoms and chains become graphite, so any other fragments can jam the face, and delay that by over 100 K.", "rev-vdW-DF2": 448.0, "r²SCAN+rVV10": 473.0, "optB88-vdW": 423.0, "RPBE": 448.0}], "agreement": {"margin": 25.0, "all methods but RPBE": {"on_each_member's_sign": {"agree": 2, "disagree": 0}, "on_each_pair's_order": {"agree": 1, "disagree": 0}}, "all methods": {"on_each_member's_sign": {"agree": 2, "disagree": 0}, "on_each_pair's_order": {"agree": 1, "disagree": 0}}, "r²SCAN+rVV10 against rev-vdW-DF2": {"on_each_member's_sign": {"agree": 2, "disagree": 0}, "on_each_pair's_order": {"agree": 1, "disagree": 0}, "mean_difference": 50.0, "mean_absolute_difference_as_percent_of_the_mean_size": 8.7, "mean_absolute_difference_in_changes_between_members_as_percent_of_their_mean_size": 20.0}, "optB88-vdW against rev-vdW-DF2": {"on_each_member's_sign": {"agree": 2, "disagree": 0}, "on_each_pair's_order": {"agree": 1, "disagree": 0}, "mean_difference": -12.5, "mean_absolute_difference_as_percent_of_the_mean_size": 2.2, "mean_absolute_difference_in_changes_between_members_as_percent_of_their_mean_size": 10.0}}}, {"quantity": "the width of the film's window of self-limited growth up to 400 °C, in K (25 for each temperature in it)", "methods_and_checks": ["Our own mean-field simulations of thermal ALD on one face of the film, every 25 °C from 50 to 650 °C, with rate constants from plane-wave DFT: rev-vdW-DF2's structures and vibrations, and each functional's single points. Doses are 10 Pa of the precursor for 2 s and 100 Pa of each co-reactant for 10 s. optB88-vdW is close kin to rev-vdW-DF2, and RPBE has no dispersion, which can give a molecule a false barrier to landing. The model has only the film's own surface and buries free carbon only where a quantity says so, so it can miss the decomposition that ends a real window. It assumes that by-products never return, so that an uphill cycle can run, that a dose of Si or B limits itself, and that just one layer of a compound film can react in a cycle, and mixes freely. It also assumes that H and a co-reactant's own species don't crowd the precursor's, though in DFT's layers they do. Many windows rest on that, so a note gives rev-vdW-DF2's value with shared crowding where it differs. Each cycle has its own list of steps, whose choice can change a carbon-bearing precursor's growth hundreds of times, and decide whether there is any. A full layer can jam, since a step's products need their whole size in it, which can give a false lack of growth. Growth can be very sensitive to those sizes: making one residue 7% smaller cut one cycle's a hundredfold, and giving fragments that differ only in H their own sizes, in place of one, moved some onsets by over 200 K, in several functionals alike. Growth counts as the film's where it's near its composition, the precursor doesn't go on depositing with its residues, and no one foreign solid stays favoured, with over one atom a nm² of its foreign elements on the face, through all the doses (in unlimited growth, the precursor's) of the last cycle, or of most of the last ones where they swing. One usually is after some dose, so a real film may be impure. Growth doesn't count as self-limited where a longer dose of the precursor, or of a co-reactant with Al or Zn, was found to raise the deposit steeply, to several layers. All four functionals put every checked deposition from a halide, a carbonyl or RuO4 too far uphill, by about half of its enthalpy's mean size, so a lack of growth, or etching, may be false even where they agree. This model missed our pass mark against published processes (70% of each outcome right, and temperatures within 50 K, better than guessing their median and 75% in order). So did an earlier version, whose cases guided its changes. It ran at its own doses, on flat faces, and is fitted to no case, but wasn't built blind to any. Growth counted, self-limited or not, at any temperature that the paper tried, unless one foreign solid stayed favoured. The figures are rev-vdW-DF2's. Its new cases are too few for a pass. Of 6 processes that grew the metal, it grew it in 3, but all of those are just old cases with one more dose. In 6 that grew an oxide or a nitride, it grew no metal, but nothing else either. For 7 precursors, its temperatures of decomposition were a mean 219 K from the published ones (42% of the absolute temperature; +162 K with its sign), or 120 K (23%; +40 K) if their carbon can become graphite, against 85 K for guessing their median. Many of the published ones are only upper bounds, and one is disputed. On the old cases, which are no test of the changes, it grew the metal in 19 of the 24 that did (RPBE in 4, and rev-vdW-DF2 in 2 if every adsorbate crowds every other), and wrongly in 3 of the 11 that didn't. It was off by 78 K (16%; +58 K) in 18 lowest reported temperatures of growth, against 47 K for guessing, and by 267 K (50%; +255 K) in 8 of decomposition, or 126 K (24%; +37 K) with graphite, against 86 K. Temperatures outside 50 to 650 °C count as those ends, and without graphite 9 of the 15 precursors didn't decompose below 650 °C. Most of the processes that grew the metal burn the ligands of Ru, Rh or Ir, and none confirms the model's growth from a chloride, or of a silicide or an aluminide. The model also missed our pass mark on published processes for Co, Cu, Ni, Pt, W and four nitrides, with no silicide or aluminide among them. They were listed beforehand, but the model was then changed after runs on closely related cycles, and a few weren't calculated. In rev-vdW-DF2 it grew the metal in 13 of 15 that did (7 if every adsorbate crowds every other, and 4 in RPBE), though two of those were only a Cu precursor's own decomposition. The count stayed at 13 until more of nitrogen's steps were added, which made it 14, but that came after these results had been seen, so the gain is no test. It grew the metal in just 2 of 12 more that had been set aside as poorer tests. It grew a conducting nitride in 2 of 10 that did, and only from 450 °C. Of 28 that gave an oxide, another nitride or nothing, it wrongly grew the conductor in 11 (4 with that crowding), and nothing in 14. With O₂ or O₃ as the only co-reactant, all 12 processes of Co, Cu, Ni and W really gave oxides, but it gave the metal in 7. It was off by a mean 122 K (23% of the absolute temperature; +89 K with its sign) in 11 lowest reported temperatures of growth, most of all on the nitrides, against 79 K for guessing their median. In 11 temperatures of decomposition, many only bounds and none on Cu or Ni, it was off by 264 K (51%; +264 K), or 135 K (26%; +84 K) with graphite, against 66 K. Those figures count as 650 °C the 2 that didn't grow below that, and the 7 that didn't decompose (1 with graphite)."], "members": [{"member": "RuAl(100)", "note": "Any metal from the precursor by itself grows at this compound face's rates, though it would soon cover the face, so such growth may be false. The precursor's carbon has no sink in the model's main runs, so any that stays shuts the face, and limits the growth by assumption. A lack of deposition by the precursor alone, or a window's upper end, is therefore no sign that it's stable. In the other limit, if its carbon can also become graphite with no barrier, which may be too easy, the precursor alone first goes on depositing at 425 °C in rev-vdW-DF2. Only bare C atoms and chains become graphite, so any other fragments can jam the face, and delay that by over 100 K.", "rev-vdW-DF2": 0.0, "r²SCAN+rVV10": 0.0, "optB88-vdW": 0.0, "RPBE": 0.0}, {"member": "RuAl(110)", "note": "Any metal from the precursor by itself grows at this compound face's rates, though it would soon cover the face, so such growth may be false. The precursor's carbon has no sink in the model's main runs, so any that stays shuts the face, and limits the growth by assumption. A lack of deposition by the precursor alone, or a window's upper end, is therefore no sign that it's stable. In the other limit, if its carbon can also become graphite with no barrier, which may be too easy, the precursor alone first goes on depositing at 175 °C in rev-vdW-DF2. Only bare C atoms and chains become graphite, so any other fragments can jam the face, and delay that by over 100 K. At 325 °C in optB88-vdW, where no growth is given, Ru starts to deposit within 200 more cycles, though perhaps not as the pure film. A functional was run so long at one temperature at most, so growth may start late at others too. At 350 and 400 °C in rev-vdW-DF2; 350 °C in r²SCAN+rVV10; 350 to 375 °C in optB88-vdW the cycles don't settle, but swing, and their mean is given. Such swings need the model's uniform layer, and may not be real.", "rev-vdW-DF2": 0.0, "r²SCAN+rVV10": 0.0, "optB88-vdW": 0.0, "RPBE": 0.0}], "agreement": {"margin": 25.0, "all methods but RPBE": {"on_each_member's_sign": {"agree": 0, "disagree": 0, "too_close_to_tell": 2}, "on_each_pair's_order": {"agree": 0, "disagree": 0, "too_close_to_tell": 1}}, "all methods": {"on_each_member's_sign": {"agree": 0, "disagree": 0, "too_close_to_tell": 2}, "on_each_pair's_order": {"agree": 0, "disagree": 0, "too_close_to_tell": 1}}, "r²SCAN+rVV10 against rev-vdW-DF2": {"on_each_member's_sign": {"agree": 0, "disagree": 0, "too_close_to_tell": 2}, "on_each_pair's_order": {"agree": 0, "disagree": 0, "too_close_to_tell": 1}, "mean_difference": 0.0, "mean_absolute_difference_as_percent_of_the_mean_size": null, "mean_absolute_difference_in_changes_between_members_as_percent_of_their_mean_size": null}, "optB88-vdW against rev-vdW-DF2": {"on_each_member's_sign": {"agree": 0, "disagree": 0, "too_close_to_tell": 2}, "on_each_pair's_order": {"agree": 0, "disagree": 0, "too_close_to_tell": 1}, "mean_difference": 0.0, "mean_absolute_difference_as_percent_of_the_mean_size": null, "mean_absolute_difference_in_changes_between_members_as_percent_of_their_mean_size": null}, "RPBE against rev-vdW-DF2": {"on_each_member's_sign": {"agree": 0, "disagree": 0, "too_close_to_tell": 2}, "on_each_pair's_order": {"agree": 0, "disagree": 0, "too_close_to_tell": 1}, "mean_difference": 0.0, "mean_absolute_difference_as_percent_of_the_mean_size": null, "mean_absolute_difference_in_changes_between_members_as_percent_of_their_mean_size": null}}}]}